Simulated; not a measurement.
{"series": "Adsorption of HNMe2 on GaN(0001)", "what_changes": "how the surface is ended", "about": "These values are gathered from the members' own records, and the series may have further members that aren't given here. A pair of members is compared in the methods that have both. The methods disagree on it if two put it in opposite orders, each by more than any stated margin, and it's otherwise too close to tell if one is within that margin. Signs are counted likewise. A percentage is null where the mean size is within the margin. Agreement between methods doesn't show that they're right.", "quantities": [{"quantity": "adsorption energy, in eV", "methods_and_checks": ["Plane-wave PAW DFT, with one adsorbate in a periodic slab's cell. A learned potential proposed the poses, r²SCAN+rVV10 relaxed the best, and the other functionals took its lowest structure, which they relaxed again on metals and left as it was elsewhere, so another form may be lower in them. Each value is for the lowest structure found in which the adsorbate stays whole, counted from the clean slab and the free adsorbate, and is negative for binding. A member that reacted in every start, or in effect in its lowest structure, is missing. Reactions weren't searched for and no barrier was calculated, so a member with no remark on a lower product may be only metastable too. Members can also differ in their cell, as each one's coverage shows, and unlike surfaces in their slab's thickness and in how fully they're ended."], "members": [{"member": "GaN(0001), with three Cl for every four top Ga atoms", "note": "1.0 per nm²; no bond to the surface; its class is unchecked against measurements", "r²SCAN+rVV10": -0.33, "rev-vdW-DF2": -0.3, "RPBE-D3": -0.29, "HSE06-D3": -0.34, "ωB97M-V": -0.35}, {"member": "GaN(0001), with three F for every four top Ga atoms", "note": "1.0 per nm²; N bonded to the surface's Ga at 2.02 Å, hydrogen-bonded, with 4 Ga–F bonds of the slab opened; its class is unchecked against measurements", "r²SCAN+rVV10": -2.41, "rev-vdW-DF2": -2.11, "RPBE-D3": -2.14, "HSE06-D3": -2.42, "ωB97M-V": -2.38}, {"member": "GaN(0001), with H on three in four of the top Ga atoms", "note": "1.0 per nm²; N bonded to the surface's Ga at 2.10 Å; its class is unchecked against measurements", "r²SCAN+rVV10": -1.84, "rev-vdW-DF2": -1.6, "RPBE-D3": -1.57, "HSE06-D3": -1.87, "ωB97M-V": -1.91}, {"member": "GaN(0001), with NH₂ on three in four of the top Ga atoms and NH₃ on the rest", "note": "1.0 per nm²; hydrogen-bonded; its class is unchecked against measurements", "r²SCAN+rVV10": -0.5, "rev-vdW-DF2": -0.43, "RPBE-D3": -0.42, "HSE06-D3": -0.47, "ωB97M-V": -0.52}, {"member": "GaN(0001), with OH on three in four of the top Ga atoms and H₂O on the rest", "note": "1.0 per nm²; hydrogen-bonded; counted from a metastable form of the clean slab; the search also met a lower product of a reaction, at -1.20 eV in r²SCAN+rVV10; its class is unchecked against measurements", "r²SCAN+rVV10": -0.73, "rev-vdW-DF2": -0.71, "RPBE-D3": -0.69, "HSE06-D3": -0.71, "ωB97M-V": -0.65}], "agreement": {"margin": 0.05, "all methods": {"on_each_member's_sign": {"agree": 5, "disagree": 0}, "on_each_pair's_order": {"agree": 10, "disagree": 0}}, "rev-vdW-DF2 against r²SCAN+rVV10": {"on_each_member's_sign": {"agree": 5, "disagree": 0}, "on_each_pair's_order": {"agree": 10, "disagree": 0}, "mean_difference": 0.132, "mean_absolute_difference_as_percent_of_the_mean_size": 11.4, "mean_absolute_difference_in_changes_between_members_as_percent_of_their_mean_size": 14.0}, "RPBE-D3 against r²SCAN+rVV10": {"on_each_member's_sign": {"agree": 5, "disagree": 0}, "on_each_pair's_order": {"agree": 10, "disagree": 0}, "mean_difference": 0.14, "mean_absolute_difference_as_percent_of_the_mean_size": 12.0, "mean_absolute_difference_in_changes_between_members_as_percent_of_their_mean_size": 12.5}, "HSE06-D3 against r²SCAN+rVV10": {"on_each_member's_sign": {"agree": 5, "disagree": 0}, "on_each_pair's_order": {"agree": 10, "disagree": 0}, "mean_difference": 0.0, "mean_absolute_difference_as_percent_of_the_mean_size": 1.7, "mean_absolute_difference_in_changes_between_members_as_percent_of_their_mean_size": 2.7}, "ωB97M-V against r²SCAN+rVV10": {"on_each_member's_sign": {"agree": 5, "disagree": 0}, "on_each_pair's_order": {"agree": 10, "disagree": 0}, "mean_difference": 0.0, "mean_absolute_difference_as_percent_of_the_mean_size": 3.8, "mean_absolute_difference_in_changes_between_members_as_percent_of_their_mean_size": 6.4}}}]}